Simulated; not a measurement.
{"series": "Adsorption of the dimethylaminosilanes on a free monolayer of WS₂", "what_changes": "the number of amino groups", "about": "These values are gathered from the members' own records, and the series may have further members that aren't given here. A pair of members is compared in the methods that have both. The methods disagree on it if two put it in opposite orders, each by more than any stated margin, and it's otherwise too close to tell if one is within that margin. Signs are counted likewise. A percentage is null where the mean size is within the margin. Agreement between methods doesn't show that they're right.", "quantities": [{"quantity": "adsorption energy, in eV", "methods_and_checks": ["Plane-wave PAW DFT, with one adsorbate in a periodic slab's cell. A learned potential proposed the poses, r²SCAN+rVV10 relaxed the best, and the other functionals took its lowest structure, which they relaxed again on metals and left as it was elsewhere, so another form may be lower in them. Each value is for the lowest structure found in which the adsorbate stays whole, counted from the clean slab and the free adsorbate, and is negative for binding. A member that reacted in every start, or in effect in its lowest structure, is missing. Reactions weren't searched for and no barrier was calculated, so a member with no remark on a lower product may be only metastable too. Members can also differ in their cell, as each one's coverage shows, and unlike surfaces in their slab's thickness and in how fully they're ended."], "members": [{"member": "SiH4", "note": "0.7 per nm²; no bond to the surface; its class is unchecked against measurements", "r²SCAN+rVV10": -0.18, "rev-vdW-DF2": -0.19, "RPBE-D3": -0.22, "HSE06-D3": -0.32, "ωB97M-V": -0.23}, {"member": "SiH3(NMe2)", "note": "0.7 per nm²; no bond to the surface; its class is unchecked against measurements", "r²SCAN+rVV10": -0.45, "rev-vdW-DF2": -0.44, "RPBE-D3": -0.51, "HSE06-D3": -0.66, "ωB97M-V": -0.55}, {"member": "SiH(NMe2)3", "note": "0.7 per nm²; no bond to the surface; its class is unchecked against measurements", "r²SCAN+rVV10": -0.59, "rev-vdW-DF2": -0.58, "RPBE-D3": -0.7, "HSE06-D3": -0.92, "ωB97M-V": -0.73}], "agreement": {"margin": 0.05, "all methods": {"on_each_member's_sign": {"agree": 3, "disagree": 0}, "on_each_pair's_order": {"agree": 3, "disagree": 0}}, "rev-vdW-DF2 against r²SCAN+rVV10": {"on_each_member's_sign": {"agree": 3, "disagree": 0}, "on_each_pair's_order": {"agree": 3, "disagree": 0}, "mean_difference": 0.00333, "mean_absolute_difference_as_percent_of_the_mean_size": 2.5, "mean_absolute_difference_in_changes_between_members_as_percent_of_their_mean_size": 4.9}, "RPBE-D3 against r²SCAN+rVV10": {"on_each_member's_sign": {"agree": 3, "disagree": 0}, "on_each_pair's_order": {"agree": 3, "disagree": 0}, "mean_difference": -0.07, "mean_absolute_difference_as_percent_of_the_mean_size": 17.2, "mean_absolute_difference_in_changes_between_members_as_percent_of_their_mean_size": 17.1}, "HSE06-D3 against r²SCAN+rVV10": {"on_each_member's_sign": {"agree": 3, "disagree": 0}, "on_each_pair's_order": {"agree": 3, "disagree": 0}, "mean_difference": -0.227, "mean_absolute_difference_as_percent_of_the_mean_size": 55.7, "mean_absolute_difference_in_changes_between_members_as_percent_of_their_mean_size": 46.3}, "ωB97M-V against r²SCAN+rVV10": {"on_each_member's_sign": {"agree": 3, "disagree": 0}, "on_each_pair's_order": {"agree": 3, "disagree": 0}, "mean_difference": -0.0967, "mean_absolute_difference_as_percent_of_the_mean_size": 23.8, "mean_absolute_difference_in_changes_between_members_as_percent_of_their_mean_size": 22.0}}}]}